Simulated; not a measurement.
{"what": "One Xe atom of 50 eV hits bare monoclinic HfO₂(-111), along the normal, as an ion from a plasma would", "aimed_at": "point 1 of an evenly scattered sequence", "series": "Other records change one of the energy, the projectile, the angle, the aim and the surface.", "method": "Born–Oppenheimer dynamics on r²SCAN forces from plane-wave PAW DFT in VASP, at a cutoff of 400 eV, with the PAW files O_GW_new, Hf_sv_GW and Xe_GW, the Γ point, Gaussian smearing of 0.08 eV and no dipole correction. Our script moved the atoms by velocity Verlet, with a varying time step. The slab was relaxed in r²SCAN, to forces of 0.03 eV/Å, and starts at rest, with no thermal or zero-point motion. The Xe arrives as a neutral atom with 50 eV far from the surface, and stands for an ion that has been neutralised on its way in. The atoms at the slab's back are on weak springs, with friction and a mass of at least 16 daltons, so that they take up the shock as a deep solid would. Atoms over 4.6 Å to the side of the first contact have a weaker friction, which takes up what would have spread sideways, unless the projectile has touched them or they're off their sites. Spin-polarised states are tried as atoms come loose. They're also tried every 70 steps while a bond is broken. If a trial's state is lower, and the atom or group that gains the moment is loose, that gets the difference back as motion, having been pulled back by too high a state. Otherwise the difference is lost. Whatever comes clear of the slab is taken out of the cell, and its energy is corrected for the rest of its way by calculating it and the slab apart. The run ends 60 fs after the last atom had 1 eV or was on its way out, or at a limit of time or steps. It goes on for up to 510 fs after the hardest collision while a halogen, or a projectile heavier than He, is driven in and most of the energy is potential, since it may then rebound. If a bond has changed, an atom other than H is over 2 Å from its place, or the slab has gained or lost an atom, it's then relaxed with its back held, which is a sudden quench.", "surface": "The slab was cut from the bulk crystal, with 3 trilayers, of which the lowest is held. Its back is bare and relaxed. For this impact it was thickened by 3.2 Å of its crystal. The cell is Hf₄₈O₉₆, over 131 Å², and 12.0 Å thick. Here only 27 atoms count as its back, and the rest are free.", "known_errors": "This is one trajectory, and no yield or mean. The first collision changes smoothly with the aim and the energy, but what leaves and what damage stays can change wholly with a shift of a few tenths of an Å, as a real surface's vibrations would bring. The surface is undamaged, where one under a plasma is soon disordered. The electrons stay in their ground state, so an ion's neutralisation energy and any heating of the electrons are left out. Along the part of its path that lies no more than 1 Å outside the slab, Lindhard and Scharff's formula puts the projectile's loss to them at 3.1 eV (6% of its energy), which is only a rough guide for so slow an atom, and ignores the slab's gap, which should lessen it. The usual cells' sizes and frictions were tested with the learned potential NEP89 and a ZBL repulsion, on 780 impacts of Ar at 25 to 75 eV on 13 surfaces, against cells of about 800 to 1,500 atoms, which for the amorphous ones were wider but no deeper. The projectile's fate was the same in 97%, and the energy that it kept differed by a mean 0.4% of the impact's. Where either cell lost an atom off its top, both lost as many in about 70%. The counts of broken bonds differed by 28% of their mean. This sort of impact hasn't been checked against measurements.", "depths": "Depths count down from the host's top, which is the highest atom of its own elements in the slab at rest, outside any loose molecule, and are negative above that. Bonds are judged by distance.", "first_atoms_near_the_line_of_flight_in_r²SCAN": [{"atom": "O", "depth_Å": 1.17, "off_the_line_by_Å": 0.8, "bonded_to": "3 Hf", "its_shortest_bond_Å": 2.07, "Bader_charge_e": -1.32}, {"atom": "Hf", "depth_Å": 1.18, "off_the_line_by_Å": 1.59, "bonded_to": "6 O", "its_shortest_bond_Å": 2.0, "Bader_charge_e": 2.62}, {"atom": "O", "depth_Å": 3.14, "off_the_line_by_Å": 1.78, "bonded_to": "3 Hf", "its_shortest_bond_Å": 2.0, "Bader_charge_e": -1.28}, {"atom": "O", "depth_Å": 5.07, "off_the_line_by_Å": 0.73, "bonded_to": "4 Hf", "its_shortest_bond_Å": 2.14, "Bader_charge_e": -1.36}], "the_trajectory_in_r²SCAN": {"fs": 573, "steps": 214, "the_projectile's_greatest_depth_Å": 2.11, "its_closest_approaches_Å": {"Hf": 1.95, "O": 1.89}, "what_came_clear": [{"what": "Xe", "through": "the top", "clear_after_fs": 513, "kinetic_energy_far_away_eV": 3.23, "degrees_from_the_normal": 12, "turned_by_degrees": 168, "cost_of_the_rest_of_its_way_when_taken_out_eV": 0.04}], "greatest_kinetic_energy_of_one_of_the_slab's_atoms_eV": {"O": {"in_the_trajectory": 6.9, "from_a_head-on_collision_of_two_free_atoms": 19.36}, "Hf": {"in_the_trajectory": 10.02, "from_a_head-on_collision_of_two_free_atoms": 48.84}}, "where_the_energy_is_at_the_end_eV": {"the_motion_of_all_that_left": 3.23, "the_motion_of_all_that_stayed": 8.19, "potential_energy": 15.88, "taken_up_by_friction": 23.58, "lost_by_the_total's_error": -0.87}, "some_steps": {"columns": ["fs", "the projectile's depth, Å", "its kinetic energy, eV", "its nearest atom, Å", "the slab's kinetic energy, eV", "the potential energy, eV"], "rows": [[1.3, -3.34, 50.05, "O 4.05", 0.0, -0.05], [8.9, -2.69, 50.08, "O 3.54", 0.0, -0.08], [16.5, -2.04, 49.95, "O 3.07", 0.0, 0.04], [24.1, -1.39, 48.88, "O 2.69", 0.02, 1.07], [31.8, -0.74, 44.02, "O 2.16", 0.45, 5.5], [40.4, -0.1, 30.31, "O 1.94", 4.37, 15.29], [45.7, 0.22, 21.22, "Hf 1.95", 9.23, 19.58], [51.6, 0.51, 16.64, "Hf 2.03", 14.68, 18.68], [126.6, 2.08, 1.21, "O 2.66", 16.94, 30.65], [252.4, 1.48, 0.66, "O 2.70", 12.81, 28.91], [404.6, -0.86, 2.9, "O 3.05", 12.46, 18.8], [494.6, -2.78, 3.29, "O 4.29", 11.05, 16.1], [536.6, null, null, null, 10.23, 15.15]]}}, "the_hardest_collision": {"about": "The step with the greatest force on the projectile, before anything had left. Its potential energy counts from the slab at rest and the projectile far away, and is a single point in each method on r²SCAN's structures.", "fs": 45.7, "depth_Å": 0.22, "nearest_atom": "Hf", "distance_Å": 1.95, "r²SCAN_force_eV_per_Å": 39.6, "the_projectile's_kinetic_energy_eV": 21.22, "potential_energy_eV": {"r²SCAN": 19.58, "r²SCAN+rVV10": 19.19, "PBEsol": 18.16, "RPBE": 20.42}, "the_methods'_spread": "2.26 eV, which is 5% of the impact's energy", "potential_energy_in_tests_eV": {"r²SCAN with a cutoff of 600 eV": 19.55}}, "afterwards": {"about": "The slab was relaxed in r²SCAN to forces of 0.06 eV/Å, which can leave a few tenths of an eV of strain. The lasting energy is that of this slab, and of each atom or group that was taken out, relaxed and at rest, over the untouched slab's and the free projectile's. The other methods' are single points on r²SCAN's structures.", "lasting_energy_eV (negative is downhill)": {"r²SCAN": 6.31, "r²SCAN+rVV10": 6.31, "PBEsol": 5.83, "RPBE": 5.6}, "methods_on_its_sign": "they agree", "starting_places_with_no_like_atom_within_1_Å": "1 Hf and 2 O", "the_furthest_moves_of_over_1_Å": ["O from 0.72 -0.34 -1.17 to 0.72 -0.20 -5.04", "O from 0.70 -0.19 -5.07 to -1.82 -0.10 -6.26", "Hf from -1.30 -0.92 -1.18 to -2.17 -2.29 -2.10", "O from -1.97 -1.20 -5.65 to -2.26 -2.40 -5.61"]}, "starting_structure": {"about": "36 atoms at and beneath the first contact, relaxed in r²SCAN. All places are in Cartesian Å, with x and y from the aim, and z from the host's top. The line of flight crosses x = y = 0 at z = 2.00.", "cell": [[11.87, 0.0, 0.0], [-4.945, 11.033, 0.0], [0.0, 0.0, 26.0]], "r²SCAN_gap_on_these_k-points_eV": 4.42, "atoms": ["O 0.83 2.14 0.00", "O 0.17 -5.21 0.00", "O -2.49 -2.45 -0.44", "O 3.78 1.22 -0.44", "O -1.83 4.90 -0.44", "O -1.90 1.15 -0.56", "O 3.71 -2.53 -0.56", "Hf -0.69 3.01 -0.90", "Hf -1.35 -4.34 -0.90", "Hf 4.92 -0.66 -0.90", "O -0.06 -2.66 -0.96", "O 0.60 4.69 -0.96", "O 0.72 -0.34 -1.17", "Hf -1.30 -0.92 -1.18", "Hf 1.92 1.33 -1.43", "Hf -4.34 -2.35 -1.43", "Hf 1.85 -2.13 -1.48", "Hf -3.76 1.55 -1.48", "O -3.33 -0.46 -1.97", "O 2.93 3.22 -1.97", "O 2.27 -4.14 -1.97", "O 3.08 -0.56 -2.18", "O -2.53 3.12 -2.18", "O -3.19 -4.23 -2.18", "O 0.24 2.26 -2.50", "O -0.42 -5.10 -2.50", "O -1.24 -1.28 -3.14", "O 1.46 -2.20 -3.54", "O -4.14 1.48 -3.54", "O 2.26 1.37 -3.76", "Hf -2.99 -0.39 -4.08", "O -1.72 1.22 -4.22", "Hf 2.77 -0.61 -4.30", "Hf 0.22 1.81 -4.49", "Hf -0.30 -2.14 -4.77", "O 0.70 -0.19 -5.07"]}, "run_times": ["r²SCAN relaxation in VASP (144 atoms): 2,528 s on 32 vCPUs (Intel Xeon).", "single points of a free atom or molecule in VASP, in several spin states (r²SCAN), 2 runs (1 atoms): 43 to 139 s each on 16 vCPUs (AMD EPYC).", "a leg of a r²SCAN trajectory in VASP, 4 runs (145 atoms): 2,684 to 7,780 s each on 32 vCPUs (AMD EPYC, Intel Xeon).", "single points in VASP (r²SCAN, r²SCAN+rVV10, PBEsol, RPBE), 3 runs (144 to 145 atoms): 526 to 798 s each on 32 vCPUs (AMD EPYC, Intel Xeon).", "single points of a free atom or molecule in VASP, in several spin states (r²SCAN, r²SCAN+rVV10, PBEsol, RPBE) (1 atoms): 111 s on 16 vCPUs (AMD EPYC).", "r²SCAN relaxation in VASP, after an impact (144 atoms): 3,211 s on 32 vCPUs (AMD EPYC).", "r²SCAN single point in VASP, with Bader's charges by critic2 (144 atoms): 340 s on 32 vCPUs (Intel Xeon).", "single point in VASP (r²SCAN), 2 runs (144 to 145 atoms): 375 to 519 s each on 32 vCPUs (AMD EPYC)."]}